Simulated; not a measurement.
{"formula": "RbRe3Cl10", "space_group": "C2/m", "property": "orbital make-up of the electronic states", "method": {"name": "r²SCAN+rVV10, with Löwdin's projections of the states", "program": "our DFT code", "known_error": "In our tests on 61 crystals, our DFT code and VASP agreed within 0.05 eV on a centre and 1 point on a share nine times in ten, but another choice of orbitals often changes a share by 10 to 60% of itself, and typically moves a centre by 0.1 eV, or by 0.3 for an early metal's d and 0.7 for a metal's p."}, "notes": ["Our DFT code projects the states on free atoms' orbitals, made orthogonal by Löwdin's method, and our own script averages over energy, so counts and shares are approximate.", "A shell's centre is the mean energy of the middle 80% of its filled states, over all its element's atoms, and its marks are the means around their 10% and 90% points. Its count includes its share of the bonds, so a formally empty shell has one too.", "Energies are from the valence-band top, and states are counted down to −12 eV, or −17 for Rb 4p and Cl 3p. A shell may have gaps between its marks, so its centre is a mean and needn't be a level. Weight in a distant band can pull a mark far out, and the centre too.", "The shares of the highest filled and the lowest empty state are means over any states that are degenerate with them. Those within 0.3 eV can differ, since a flatter band nearby can outweigh that state.", "The rest of the states lies in shells that aren't named, such as most elements' outer s, or in no orbital, as between the atoms. Most metals' empty p shells aren't projected on, so their neighbours' counts and shares take in part of that weight.", "These states are calculated without spin–orbit coupling, which would split Rb 4p and Re 5d."], "caution": "The crystal's structure or ground state is in some doubt; see the notes after the results.", "values": {"filled_shells": {"Rb 4p": {"electrons_per_atom": 6.0, "centre_eV": -9.51, "lower_mark_eV": -9.6, "upper_mark_eV": -9.5}, "Re 5d": {"electrons_per_atom": 5.2, "centre_eV": -3.48, "lower_mark_eV": -5.8, "upper_mark_eV": -0.4}, "Cl 3p": {"electrons_per_atom": 5.3, "centre_eV": -3.2, "lower_mark_eV": -5.6, "upper_mark_eV": -1.2}}, "shares_within_0.3_eV_of_the_valence_band_top_percent": {"Re 5d": 55, "Cl 3p": 42, "the rest": 2}, "shares_within_0.3_eV_of_the_conduction_band_bottom_percent": {"Re 5d": 76, "Cl 3p": 23, "the rest": 1}, "shares_of_the_highest_filled_state_percent": {"Re 5d": 53, "Cl 3p": 46, "the rest": 1}, "shares_of_the_lowest_empty_state_percent": {"Re 5d": 75, "Cl 3p": 23, "the rest": 2}}, "structure": {"cell": {"a": 13.946, "b": 10.45, "c": 9.67, "beta": 91.14}, "sites": [["Rb", "4g", 0, 0.2175, 0], ["Re", "4i", 0.2348, 0, 0.8217], ["Re", "8j", 0.2005, 0.3853, 0.3737], ["Cl", "4i", 0.0741, 0, 0.7513], ["Cl", "4i", 0.158, 0, 0.0542], ["Cl", "4i", 0.3581, 0, 0.4301], ["Cl", "4i", 0.371, 0, 0.9646], ["Cl", "8j", 0.0475, 0.3445, 0.3003], ["Cl", "8j", 0.1592, 0.1604, 0.4989], ["Cl", "8j", 0.2364, 0.2308, 0.8199]], "relaxed_in": "r²SCAN+rVV10", "starting_structure": "a guess, made by putting other elements into another crystal's structure, and relaxing or resizing it with learned potentials"}, "ground_state": {"method": "r²SCAN+rVV10", "program": "our DFT code", "energy_above_hull_meV_per_atom": 17, "magnetic_order": "none"}, "notes_on_the_results": {"notes": ["The highest energy at which Rb 4p holds most of the states is −9.43 eV, and the next band begins 2.90 eV above that.", "The remaining notes are on the crystal's structure and ground state.", "At its size, the gap in r²SCAN+rVV10 is typically 20 to 40% too narrow, by our tests, and can be under half the real one."]}, "run_times": {"this_property": ["Our DFT code, r²SCAN+rVV10 single point with density of states (28 atoms, 3×3×3 k-mesh, 294-point k-mesh for the density of states): 1.8 min on 16 vCPUs (Intel Xeon)."]}}